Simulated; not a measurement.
{"title": "The binding of Pt–O pairs in NiSi", "host": {"structure": "MnP type", "space_group": "Pnma (62)", "sites_in_the_supercell": 96, "its_shortest_side_Å": 11.1}, "method": "Plane-wave PAW DFT in VASP 6.6.1, at 0 K and with no zero-point energy, in one periodic supercell of the ideal crystal. The learned potential PET-MAD proposed starts, and r²SCAN relaxed them. PBEsol and RPBE are single points on those structures, scaled to each one's own volume, and might themselves prefer others. All three share r²SCAN's corrections for a denser k-mesh and for elastic images. Relaxations were at a fixed lattice, at 420 eV on a 3×3×3 Γ-centred mesh. The pairs' began shaken, and any symmetry that they nearly ended with was then made exact. The guests' values are from final single points at 500 eV, on a 4×4×4 shifted mesh, with Gaussian smearing of 0.2 eV extrapolated to none. The denser mesh is 6×6×6 shifted, with r²SCAN's density held, so VASP warns of its stress and forces, which aren't used. The ratios of the host's axes are r²SCAN's in our DFT code, another code. The potential relaxed 25 placings of the pair, and r²SCAN 6 of those: the nearest few, and the potential's lowest. So a lower form, or a bound one further apart, can have been missed. Of the forms that the potential's lowest led to, 1 lay over 0.12 eV above r²SCAN's lowest at the relaxations' settings, and went no further. Sites are compared without the correction for images, in the limit where the host is rich in Si, and another composition can favour another site. No run with a guest had spin.", "definitions": "A binding energy is the total energy of the two lone guests' cells, less that of the pair's cell and the perfect one, so it's positive where they attract. It's corrected for each cell's elastic energy with its periodic images, by point dipoles in an anisotropic continuum, from r²SCAN's stresses and stiffness in all three methods. Each guest is on the site that r²SCAN found lowest for it alone, of those listed as tried, and may shift in a pair. Only the lowest place of each sort is given, and another, such as a second kind of void, can lie within 0.03 eV. The host lacks only the atoms that the guests replace. No further vacancy, antisite or third guest takes part, and nothing precipitates, though any of those may lie far lower. Spins are collinear, with no spin–orbit coupling. A relaxation volume is that by which the free crystal would swell, and a moment is that in the atom's own sphere. A guest's neighbours are the host's atoms up to 0.35 Å beyond its nearest. A lone guest's offset of under 0.1 Å from its site may only be left from a shaken start.", "lab_check": "Pairs in compounds haven't been checked against measurements.", "known_errors": "The cell's size is probably the largest error. Going from 108 to 256 atoms moved r²SCAN's binding energy of the closest pair by 0.004 eV (2%) for Al–Al in Cu and 0.005 (10%) for Cu–Cu in Al, but by 0.08 (48%) for Ti–O in Al, whose greatest fell by 0.06 (60%). So one of under about 0.1 eV may be the cell's, even where the methods agree. Relaxing at the coarser settings can leave 0.02 eV, which is 20% of a weak binding of 0.1 eV. In five cases, denser meshes moved r²SCAN's by up to 0.024 eV (at most 14% of a case's largest), and the other two methods', with the shared correction, by up to 0.04 (at most 42%). In two, a higher cutoff with harder datasets moved them by up to 0.008 eV (5%). Those tests moved a lone guest's relaxation volume by up to 1.3 Å³ (20%). A harder search with the same potential, from another seed, found no lower pair in 6 of 6 cases. All these tests were in Al or Cu, but for one of the self-consistent mesh in Mo. Halving the smearing moves a binding energy by 0.005 eV on average (5% of a weak one), and by up to 0.025. No second code has repeated these values.", "host's_volume_per_atom_Å³": {"r²SCAN": 11.9, "PBEsol": 11.84, "RPBE": 12.47}, "lone_guests_in_r²SCAN": {"Pt": {"site": "in place of Ni", "other_sites_tried_eV_above_it": {"in place of Si": 2.3, "started between the sites, but a host atom then left its own site": 1.84}, "neighbours_Å": "1 Si at 2.36, 2 Si at 2.40, 3 Si at 2.48, 1 Ni at 2.65, 1 Ni at 2.69", "off_its_site_Å": 0.03, "Bader_charge": -1.63, "relaxation_volume_Å³": 7.1, "principal_elastic_dipoles_eV": [7.5, 7.9, 8.6]}, "O": {"site": "off-centre in a vacancy of Ni", "other_sites_tried_eV_above_it": {"off-centre in a vacancy of Si": 1.65, "between the sites": 0.95}, "neighbours_Å": "1 Si at 1.74, 2 Si at 1.80", "off_its_site_Å": 1.14, "Bader_charge": -1.73, "relaxation_volume_Å³": 2.4, "principal_elastic_dipoles_eV": [-4.1, 2.2, 7.2]}}, "pairs": [{"distance_Å": 2.84, "binding_energy_eV": {"r²SCAN": 0.099, "PBEsol": 0.078, "RPBE": 0.087}, "of_which_the_corrections_eV": {"for_images": 0.008, "to_the_densest_mesh": -0.001}, "r²SCAN": {"their_sites'_distance_Å": 2.65, "shared_neighbours": 1, "change_in_relaxation_volume_Å³": 0.2, "host's_largest_move_Å": 0.31, "Pt": {"neighbours_Å": "2 Si at 2.39, 1 Si at 2.44, 3 Si at 2.45, 1 Ni at 2.64", "off_its_site_Å": 0.08, "Bader_charge": -1.57}, "O": {"neighbours_Å": "1 Si at 1.75, 2 Si at 1.78", "off_its_site_Å": 1.19, "Bader_charge": -1.73}}}, {"distance_Å": 2.98, "binding_energy_eV": {"r²SCAN": 0.041, "PBEsol": 0.032, "RPBE": 0.04}, "of_which_the_corrections_eV": {"for_images": 0.001, "to_the_densest_mesh": 0.0}, "r²SCAN": {"their_sites'_distance_Å": 3.85, "shared_neighbours": 2, "change_in_relaxation_volume_Å³": -0.2, "host's_largest_move_Å": 0.27, "Pt": {"neighbours_Å": "1 Si at 2.36, 1 Si at 2.38, 1 Si at 2.40, 1 Si at 2.46, 1 Si at 2.49, 1 Si at 2.58, 1 Ni at 2.67, 1 Ni at 2.70", "off_its_site_Å": 0.05, "Bader_charge": -1.6}, "O": {"neighbours_Å": "1 Si at 1.73, 1 Si at 1.77, 1 Si at 1.81", "off_its_site_Å": 1.08, "Bader_charge": -1.73}}}, {"distance_Å": 3.4, "binding_energy_eV": {"r²SCAN": 0.125, "PBEsol": 0.115, "RPBE": 0.099}, "of_which_the_corrections_eV": {"for_images": 0.003, "to_the_densest_mesh": 0.001}, "r²SCAN": {"their_sites'_distance_Å": 4.18, "shared_neighbours": 1, "change_in_relaxation_volume_Å³": -0.4, "host's_largest_move_Å": 0.39, "Pt": {"neighbours_Å": "1 Si at 2.38, 1 Si at 2.39, 1 Si at 2.40, 3 Si at 2.51, 1 Ni at 2.68", "off_its_site_Å": 0.09, "Bader_charge": -1.56}, "O": {"neighbours_Å": "1 Si at 1.73, 1 Si at 1.77, 1 Si at 1.80", "off_its_site_Å": 1.15, "Bader_charge": -1.74}}}, {"distance_Å": 3.42, "binding_energy_eV": {"r²SCAN": 0.152, "PBEsol": 0.128, "RPBE": 0.126}, "of_which_the_corrections_eV": {"for_images": 0.003, "to_the_densest_mesh": 0.001}, "r²SCAN": {"their_sites'_distance_Å": 3.34, "shared_neighbours": 1, "change_in_relaxation_volume_Å³": 0.0, "host's_largest_move_Å": 0.31, "Pt": {"neighbours_Å": "2 Si at 2.37, 1 Si at 2.43, 1 Si at 2.44, 1 Si at 2.46, 1 Si at 2.54, 1 Ni at 2.66, 1 Ni at 2.68, 1 Ni at 2.70", "off_its_site_Å": 0.14, "Bader_charge": -1.66}, "O": {"neighbours_Å": "1 Si at 1.74, 1 Si at 1.78, 1 Si at 1.80", "off_its_site_Å": 1.13, "Bader_charge": -1.74}}}, {"distance_Å": 3.63, "binding_energy_eV": {"r²SCAN": 0.09, "PBEsol": 0.078, "RPBE": 0.083}, "of_which_the_corrections_eV": {"for_images": 0.003, "to_the_densest_mesh": 0.0}, "r²SCAN": {"their_sites'_distance_Å": 2.69, "shared_neighbours": 0, "change_in_relaxation_volume_Å³": -0.3, "host's_largest_move_Å": 0.31, "Pt": {"neighbours_Å": "1 Si at 2.37, 1 Si at 2.38, 1 Si at 2.42, 1 Si at 2.45, 2 Si at 2.48, 1 Ni at 2.65, 1 Ni at 2.68, 1 Ni at 2.69", "off_its_site_Å": 0.04, "Bader_charge": -1.63}, "O": {"neighbours_Å": "1 Si at 1.74, 1 Si at 1.79, 1 Si at 1.80", "off_its_site_Å": 1.14, "Bader_charge": -1.73}}}], "greatest_binding_energy_of_these_eV": {"r²SCAN": 0.152, "PBEsol": 0.128, "RPBE": 0.126}, "the_methods'_agreement": {"the_closest_form": "attracts in r²SCAN, PBEsol and RPBE", "each_method's_lowest_form": "attracts in r²SCAN, PBEsol and RPBE", "methods_that_prefer_another_form_than_r²SCAN's_by_over_0.02_eV": "none"}, "pairing_constant": {"about": "The number of pairs over the product of the lone guests' numbers, all three counted per host atom, in a dilute solution at equilibrium. It's summed over the listed forms that bind, each by its number of orientations, and has no vibrational or magnetic entropy, so it's good only to an order of magnitude at best. It's less sure where a lone guest rattles on its site, as F does in Cu, whose 24 orientations could as well count as one. The guests may not move fast enough to reach it.", "log10_at_100_°C": {"r²SCAN": 2.9, "PBEsol": 2.6, "RPBE": 2.6}, "log10_at_400_°C": {"r²SCAN": 2.1, "PBEsol": 2.0, "RPBE": 2.0}}, "atoms_near_r²SCAN's_lowest_pair_Å": "Pt 0.00 0.00 0.00; O -0.04 -3.24 1.11; Si 1.11 -3.22 2.41; Si -1.01 -1.75 1.24; Si -0.97 -4.77 1.19; Si -1.71 0.12 -1.64; Si -0.95 1.84 1.28; Si 1.71 -1.61 -0.67; Si 0.93 0.13 2.27; Si 1.65 1.81 -0.64; Ni -2.58 0.14 0.65; Ni -0.05 -1.55 -2.19; Ni 2.61 0.14 0.67; Ni -2.69 -3.22 0.61; Ni 2.71 -3.22 0.64; Ni -0.05 1.83 -2.16; Ni -0.04 -4.92 3.49; Si 1.66 -4.86 -0.64; Ni -0.04 -1.53 3.50; Si -1.58 -3.22 -1.47; Si -1.64 -3.23 4.04; Ni 0.02 -6.43 -0.02", "doubts": ["Some of these results are doubtful; see the notes after them."], "notes_on_the_results": {"doubts": ["Alone, O is in effect an interstitial bound to a vacancy, so part of a binding may be to the vacancy.", "r²SCAN's binding energy is still +0.09 eV in the farthest form, so further shells, and the guests' periodic images, may matter too."]}, "run_times": ["a reference's energy against its size, by r²SCAN in VASP, 3 runs (4 to 8 atoms): 200 to 847 s each on 32 vCPUs (AMD EPYC).", "a reference's energy against its size, by PBEsol in VASP (8 atoms): 581 s on 32 vCPUs (AMD EPYC).", "a reference's energy against its size, by RPBE in VASP (8 atoms): 678 s on 32 vCPUs (AMD EPYC).", "a relaxation by r²SCAN at the quick settings, in VASP, 24 runs (96 to 97 atoms): 3,004 to 16,402 s each on 32 vCPUs (AMD EPYC, Intel Xeon).", "the strained host, for its stiffness, by r²SCAN in VASP, 6 runs (8 atoms): 1,081 to 1,292 s each on 32 vCPUs (AMD EPYC).", "tests of the perfect cell for a distortion and a moment, by r²SCAN in VASP (96 atoms): 10,578 s on 32 vCPUs (AMD EPYC).", "a single point by r²SCAN at the final settings, and on a denser mesh with its density held, in VASP, 14 runs (96 to 97 atoms): 3,361 to 16,614 s each on 32 vCPUs (AMD EPYC, Intel Xeon).", "a search with the learned potential PET-MAD, 11 runs: 50 to 223 s each on 8 vCPUs (AMD EPYC, Intel Xeon).", "a single point by PBEsol at the final settings, in VASP, 8 runs (96 atoms): 637 to 2,736 s each on 32 vCPUs (AMD EPYC, Intel Xeon).", "a single point by RPBE at the final settings, in VASP, 8 runs (96 atoms): 925 to 2,823 s each on 32 vCPUs (AMD EPYC, Intel Xeon)."]}